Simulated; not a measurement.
{"material": "P4/mmm TiAlN₂(001) [rock salt (100)] on I4/mmm Ca₄Sb₂O(001)", "family": "metals on semiconductors and insulators", "design": {"substrate": "Ca4Sb2O", "film": "TiAlN2", "fit": 1}, "method": "One abrupt interface between two stoichiometric slabs in vacuum, at 0 K, with the film strained to the substrate. Indices are on the axes of each space group's standard setting. Each crystal was relaxed beforehand in r²SCAN+rVV10 in VASP. The learned potential PET-MAD ranked its faces and endings, and with D3 chose the arrangement, and but for magnetic metals and some other magnets set the film's thinning and inner displacements and each slab's far face, which DFT holds as they are. r²SCAN+rVV10 in our DFT code (PAW, 480 eV, dipole correction) relaxed up to 6 Å on each side of the interface, and the same atoms of each slab alone, for up to three pairs of endings. The values are those of the pair with the highest work of separation less the cost of its two cuts, which is the potential's less what the bare slabs gain in DFT. Band edges are those of the unstrained bulk crystals in HSE06, plus any spin–orbit shift from r²SCAN in VASP, lined up by the atoms' potentials in each slab's middle, and followed to the interface along any field there.", "check_against_measurements": {"summary": "The barriers were compared with published measurements on 249 pairs, whatever face was measured and with a pair's two barriers related by its measured gap, and were 0.45 eV off for electrons and 0.53 for holes (root mean square), with the largest misses on wide gaps. Their differences between two substrates under one metal beat predicting none, though for electrons only narrowly without the gaps of over 5 eV, but those between two metals on one substrate didn't: they were 0.44 eV off against 0.38, though 70% of those measured at 0.2 eV or more had the right sign. The works were compared with those of 62 pairs, mostly from liquid drops on ceramics or glass and then raised by 28% (the median by which the solid metals' calculated surface energies exceed their liquids' measured surface tensions), and were 0.76 J/m² too high on average, most of all on nitrides, SiC and diamond, and their differences were worse than predicting none (1.04 against 0.54 J/m²). The dipole is unchecked. Where two metals' barriers were calculated to differ by 0.65 eV or more, the measured difference was typically a third of that, so a ranking of metals is the calculation's, and may not hold in real contacts. The 25 electron barriers that were calculated at 0.6 eV or less, with 1.5 eV or more for holes, were 0.5 eV too low on average. About a fifth of the library was added after this comparison: most of its magnets, ordered alloys and semimetals, every crystal of over 24 atoms, and those with Pr, Nd or a noble gas. Eleven electron barriers with those metals, seven of them Cr's, were then 0.77 eV off, or 0.43 without Cr on BN, which was 2.2 eV too low. Three more were stopped unfinished.", "properties": {"electron barrier": {"bar": "missed, with an error in a change of substrate of 0.63 eV, against a bar of 0.40 and 1.31 for predicting no change", "least_change_taken_as_resolved": "0.65 eV"}, "hole barrier": {"bar": "missed, with an error in a change of substrate of 0.80 eV, against a bar of 0.40 and 1.71 for predicting no change", "least_change_taken_as_resolved": "0.8 eV"}}, "failed": {"a barrier's change between two metals on one substrate": "an error of 0.44 eV, against a bar of 0.40 and 0.38 for predicting no change", "work of separation": "an error in a change of 1.04 J/m², against a bar of 0.45 and 0.54 for predicting no change"}}, "known_limit": "Against measurements of liquid metals on crystals with a gap, this method's works of separation did worse than predicting no change. They are those of ideal, clean faces, and can be many times the measured ones, above all on diamond, SiC and nitrides. Our DFT code often warns that a k-mesh, which is shifted off Γ, lacks the crystal's symmetry. For 107 bulk crystals with that warning, the HSE06 gaps were within 0.1 eV of VASP's. Its effect on the slabs is untested.", "warnings": ["Under this face, TiAlN₂'s ordered cell has planes with unlike shares of Al and Ti, where a random alloy's are alike. So its bare levels and the values belong to this ordering and ending, and needn't be the alloy's.", "TiAlN₂ is a small ordered cell, which stands for a crystal whose mixed atoms are usually disordered.", "Nothing tests how far the two crystals would react in time, or whether this interface could be grown. Other faces, endings or oxygen contents can give very different values."], "caution": "Some of these results are doubtful; see the notes after them.", "substrate": {"formula": "Ca4Sb2O", "space_group": "I4/mmm", "lattice_lengths_A": [4.679, 4.679, 16.253], "face": "(001)", "cells_in_the_ending": 1, "outer_planes_before_relaxing": "Ca, Sb at 0.4 Å, Ca₂O at 2.7 Å", "on_the_relaxed_bare_face": "each element's outermost atom lies at a depth of 0.0 Å for Ca, 0.2 Å for Sb and 2.5 Å for O", "hse06_gap_eV": 1.36, "r2scan_rvv10_gap_without_spin_orbit_coupling_eV": 1.24, "spin_orbit_coupling_included": true, "bare_ionisation_energy_eV": 4.02, "bare_electron_affinity_eV": 2.66}, "film": {"formula": "TiAlN2", "space_group": "P4/mmm", "lattice_lengths_A": [2.923, 2.923, 4.207], "face": "(001)", "cells_in_the_ending": 1, "outer_planes_before_relaxing": "TiN, AlN at 2.1 Å", "on_the_relaxed_bare_face": "each element's outermost atom lies at a depth of 0.0 Å for N, 0.0 Å for Ti and 2.1 Å for Al", "note": "The lattice lengths are the unstrained crystal's, and the bare levels the strained film's.", "bare_work_function_eV": 1.69}, "fit": "5 cells of TiAlN₂(001) on 2 of Ca₄Sb₂O(001), with [2-10] along [1-10], in 43.8 Å² and 102 atoms; the film is strained by +1.2% and +1.2% in the plane and −0.6% along its normal", "values": {"electron_barrier_eV": -0.12, "hole_barrier_eV": 1.48, "work_of_separation_J_per_m2": 0.85, "shortest_distance_across_A": 2.51, "interface_dipole_eV": -0.85}, "standard_errors": {"electron_barrier_eV": 0.2, "hole_barrier_eV": 0.2, "interface_dipole_eV": 0.2}, "definitions": {"electron_barrier_eV": "The substrate's conduction edge less the Fermi level.", "hole_barrier_eV": "The Fermi level less the substrate's valence edge.", "work_of_separation_J_per_m2": "The energy to part the interface into two relaxed slabs, with the film still strained.", "shortest_distance_across_A": "The shortest distance between an atom of the substrate and one of the film.", "interface_dipole_eV": "How far joining raises the film's levels against the substrate's, from where a common vacuum level puts them.", "standard_errors": "Rough allowances for tied endings, a field in a slab, charge in r²SCAN's bands or a semimetal's gap on the k-mesh. They aren't statistical, and leave out the method's own error."}, "search": ["the learned potential PET-MAD, with D3's dispersion, relaxed 32 placings of 2 pairs of endings, and has a work of separation of 0.93 J/m² for this one", "Ca₄Sb₂O ends, before relaxing and in one cell of its face, in Ca, Sb at 0.4 Å, Ca₂O at 2.7 Å", "TiAlN₂ ends, before relaxing and in one cell of its face, in TiN, AlN at 2.1 Å", "TiAlN₂'s indices are on its ordered cell's axes, and its (001) is the (100) face of its parent rock salt"], "other_endings": ["in the same DFT with TiAlN₂ ending in AlN, TiN at 2.1 Å, which ranks 0.18 J/m² behind: electron barrier 0.12 eV, hole barrier 1.25 eV, dipole −0.12 eV and work of separation 0.68 J/m², with a bare work function of 2.66 eV for TiAlN₂ and N–Ca nearest across (its joined cell's furthest atom, of Al, moved 0.21 Å; less sure, for charge in r²SCAN's own bands)"], "bonding": "shortest distance across 2.51 Å (N–Ca, the film's atom first); contacts within 1.17 times their covalent radii and 0.7 Å of both atoms' shortest: N–Ca 2.3 per nm² at 2.51 Å, Ti–Ca 2.3 per nm² at 3.06 Å, Ti–Sb 9.1 per nm² at 3.28–3.31 Å", "structure": {"cell_A": [[4.679, 4.679, 0.0], [-4.679, 4.679, 0.0], [0.0, 0.0, 48.0]], "symbols": "Ca Sb Ca Ca O Sb Ca Ca Sb Ca Ca O Sb Ca Ca Sb Ca Ca O Sb Ca Ca Sb Ca Ca O Sb Ca Ca Sb Ca Ca O Sb Ca Ca Sb Ca Ca O Sb Ca Al N Ti N Al N Ti N Al N Ti N Al N Ti N Al N Ti N Al N Ti N Al N Ti N Al N Ti N Al N Ti N Al N Ti N Al N Ti N Al N Ti N Al N Ti N Al N Ti N Al N Ti N", "substrate_atoms": 42, "positions_from_the_learned_potential_A": [[0.0, 9.36, 6.75], [2.34, 2.34, 6.98], [2.34, 4.68, 9.27], [0.0, 7.02, 9.27], [-0.0, 9.36, 9.22], [2.34, 2.34, 11.54], [4.68, 4.68, 11.96], [2.34, 2.34, 14.72], [4.68, 4.68, 15.14], [-0.0, 7.02, 17.4], [2.34, 4.68, 17.4], [2.34, 2.34, 17.4], [4.68, 4.68, 19.67], [2.34, 2.34, 20.09], [0.0, 0.0, 22.84], [2.34, 2.34, 23.26], [-2.33, 4.67, 25.49], [0.01, 2.35, 25.49], [-0.0, 9.36, 25.59], [-2.34, 7.02, 27.84], [0.0, 0.01, 27.92], [0.0, 4.68, 6.75], [2.34, 7.02, 6.98], [-2.34, 4.68, 9.27], [0.0, 2.34, 9.27], [-0.0, 4.68, 9.22], [2.34, 7.02, 11.54], [-0.0, 4.68, 11.96], [-2.34, 2.34, 14.72], [-0.0, 4.68, 15.14], [-0.0, 2.34, 17.4], [-2.34, 4.68, 17.4], [2.34, 7.02, 17.4], [-0.0, 4.68, 19.67], [2.34, 7.02, 20.09], [0.0, 4.68, 22.84], [2.34, 7.02, 23.26], [2.33, 4.69, 25.49], [-0.01, 7.0, 25.49], [0.0, 4.68, 25.58], [-2.34, 2.35, 27.84], [0.01, 4.67, 28.12], [0.96, 7.44, 41.17], [1.89, 5.57, 41.25], [1.9, 5.57, 39.12], [0.96, 7.44, 39.11], [0.96, 7.44, 37.05], [1.9, 5.57, 37.05], [1.89, 5.57, 34.98], [0.96, 7.44, 34.99], [0.96, 7.41, 32.93], [1.87, 5.57, 32.91], [1.92, 5.61, 30.85], [0.94, 7.46, 30.97], [-0.91, 1.83, 41.17], [0.02, 9.32, 41.25], [0.02, 9.31, 39.12], [-0.91, 1.83, 39.11], [-0.91, 1.83, 37.05], [0.02, 9.31, 37.05], [0.02, 9.31, 34.99], [-0.91, 1.83, 34.99], [-0.91, 1.86, 32.93], [0.02, 9.32, 32.96], [0.02, 9.31, 31.04], [-0.89, 1.82, 30.96], [0.03, 4.64, 41.17], [0.95, 2.76, 41.25], [0.96, 2.76, 39.12], [0.02, 4.63, 39.11], [0.02, 4.63, 37.05], [0.96, 2.76, 37.05], [0.96, 2.77, 34.98], [0.02, 4.63, 34.99], [0.02, 4.64, 32.88], [0.95, 2.79, 32.91], [0.99, 2.74, 30.83], [0.02, 4.64, 30.7], [2.83, 3.7, 41.17], [-0.92, 6.51, 41.25], [-0.91, 6.51, 39.12], [2.83, 3.7, 39.11], [2.83, 3.7, 37.05], [-0.91, 6.51, 37.05], [-0.91, 6.5, 34.98], [2.83, 3.7, 34.99], [2.8, 3.7, 32.93], [-0.91, 6.48, 32.91], [-0.95, 6.54, 30.85], [2.84, 3.72, 30.97], [-2.78, 5.57, 41.17], [-1.85, 3.7, 41.25], [-1.85, 3.7, 39.12], [-2.78, 5.57, 39.11], [-2.78, 5.57, 37.05], [-1.85, 3.7, 37.05], [-1.84, 3.7, 34.98], [-2.78, 5.57, 34.99], [-2.75, 5.57, 32.93], [-1.82, 3.71, 32.91], [-1.88, 3.66, 30.84], [-2.8, 5.55, 30.97]], "relaxed_positions_A": [[0.0, 9.36, 6.75], [2.34, 2.34, 6.98], [2.34, 4.68, 9.27], [0.0, 7.02, 9.27], [-0.0, 9.36, 9.22], [2.34, 2.34, 11.54], [4.68, 4.68, 11.96], [2.34, 2.34, 14.72], [4.68, 4.68, 15.14], [0.0, 7.02, 17.4], [2.34, 4.68, 17.4], [2.34, 2.34, 17.4], [4.68, 4.68, 19.67], [2.34, 2.34, 20.09], [0.0, 0.0, 22.84], [2.34, 2.34, 23.26], [-2.33, 4.66, 25.52], [0.02, 2.35, 25.52], [0.0, 9.36, 25.57], [-2.34, 7.01, 27.83], [-0.0, 0.01, 27.97], [0.0, 4.68, 6.75], [2.34, 7.02, 6.98], [-2.34, 4.68, 9.27], [0.0, 2.34, 9.27], [-0.0, 4.68, 9.22], [2.34, 7.02, 11.54], [0.0, 4.68, 11.96], [-2.34, 2.34, 14.72], [0.0, 4.68, 15.14], [0.0, 2.34, 17.4], [-2.34, 4.68, 17.4], [2.34, 7.02, 17.4], [0.0, 4.68, 19.67], [2.34, 7.02, 20.09], [0.0, 4.68, 22.84], [2.34, 7.02, 23.26], [2.33, 4.69, 25.52], [-0.01, 7.01, 25.52], [0.0, 4.68, 25.52], [-2.34, 2.34, 27.83], [0.01, 4.66, 28.17], [0.96, 7.45, 41.19], [1.89, 5.58, 41.28], [1.89, 5.58, 39.14], [0.96, 7.45, 39.13], [0.96, 7.45, 37.07], [1.89, 5.58, 37.07], [1.88, 5.57, 35.0], [0.96, 7.45, 35.0], [0.95, 7.41, 32.93], [1.86, 5.57, 32.91], [1.92, 5.62, 30.81], [0.93, 7.46, 30.96], [-0.91, 1.83, 41.19], [0.02, 9.32, 41.28], [0.02, 9.32, 39.14], [-0.92, 1.83, 39.13], [-0.91, 1.83, 37.07], [0.02, 9.32, 37.07], [0.02, 9.32, 35.01], [-0.92, 1.83, 35.0], [-0.91, 1.87, 32.93], [0.02, 9.32, 32.98], [0.02, 9.32, 31.04], [-0.89, 1.82, 30.95], [0.02, 4.64, 41.19], [0.95, 2.77, 41.28], [0.96, 2.77, 39.14], [0.02, 4.64, 39.13], [0.02, 4.64, 37.07], [0.96, 2.77, 37.07], [0.95, 2.78, 35.0], [0.02, 4.64, 35.02], [0.02, 4.64, 32.85], [0.95, 2.8, 32.91], [1.0, 2.74, 30.8], [0.02, 4.64, 30.68], [2.83, 3.71, 41.19], [-0.92, 6.51, 41.28], [-0.91, 6.51, 39.14], [2.83, 3.7, 39.13], [2.83, 3.7, 37.07], [-0.91, 6.51, 37.07], [-0.91, 6.5, 35.0], [2.83, 3.7, 35.0], [2.79, 3.71, 32.93], [-0.91, 6.48, 32.91], [-0.96, 6.54, 30.81], [2.84, 3.73, 30.95], [-2.78, 5.58, 41.19], [-1.86, 3.71, 41.28], [-1.85, 3.7, 39.14], [-2.79, 5.58, 39.13], [-2.79, 5.58, 37.07], [-1.85, 3.7, 37.07], [-1.84, 3.71, 35.0], [-2.79, 5.58, 35.0], [-2.75, 5.57, 32.93], [-1.82, 3.71, 32.91], [-1.88, 3.66, 30.8], [-2.8, 5.55, 30.95]], "largest_force_eV_per_A": 0.026}, "notes_on_the_results": {"warnings": ["The Fermi level has reached r²SCAN's own conduction band, whose carriers hold it back, so the barriers are less sure. The edges are read just behind the relaxed atoms.", "A negative barrier's size isn't reliable, since the edges were corrected after the charge had settled, and the k-mesh misses the band's extremum. It means that there is little or no barrier, and that the other is about the gap."]}, "run_times": ["structure search with the learned potential PET-MAD and D3 (102 atoms): 388 s on 16 vCPUs (AMD EPYC).", "r²SCAN+rVV10 potentials and edges of a bulk crystal in our DFT code (7 atoms): 9 s on 16 vCPUs (AMD EPYC).", "HSE06 band edges of a bulk crystal in our DFT code (7 atoms): 9 s on 16 vCPUs (AMD EPYC).", "r²SCAN+rVV10 relaxation of a slab in our DFT code, 5 runs (42 to 102 atoms): 50 to 579 s each on 16 vCPUs (AMD EPYC, Intel Xeon).", "r²SCAN+rVV10 single point of a slab in our DFT code, 5 runs (42 to 102 atoms): 30 to 267 s each on 16 vCPUs (AMD EPYC)."]}